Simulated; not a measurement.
{"material": "P-31m BaSb₂O₆(11-20) on P-4m2 AlInAs₂(001) [zincblende (100)]", "family": "junctions of semiconductors and insulators", "design": {"substrate": "AlInAs2", "film": "BaSb2O6", "fit": 1}, "method": "One abrupt interface between two stoichiometric slabs in vacuum, at 0 K, with the film strained to the substrate. Indices are on the axes of each space group's standard setting. Each crystal was relaxed beforehand in r²SCAN+rVV10 in VASP. The learned potential PET-MAD ranked its faces and endings, and with D3 chose the arrangement, and but for magnetic metals and some other magnets set the film's thinning and inner displacements and each slab's far face, which DFT holds as they are. r²SCAN+rVV10 in our DFT code (PAW, 480 eV, dipole correction) relaxed up to 6 Å on each side of the interface, and the same atoms of each slab alone, for up to three pairs of endings. The values are those of the pair with the highest work of separation less the cost of its two cuts, which is the potential's less what the bare slabs gain in DFT. Band edges are those of the unstrained bulk crystals in HSE06, plus any spin–orbit shift from r²SCAN in VASP, lined up by the atoms' potentials in each slab's middle, and followed to the interface along any field there.", "check_against_measurements": {"summary": "The valence offsets were compared with published measurements on 103 pairs, whatever face was measured, and the conduction offsets on 40, many of them derived from measured gaps. They were 0.91 and 0.93 eV off (root mean square). Half of the valence offsets were within 0.38 eV, but 19 missed by over 1 eV, and the worst by 3.9 eV. Sorted afterwards, those with a face that is said to be made neutral by a partly filled plane, or with a warning of a field, did no better than predicting no change, and those with a gap of over 6 eV were about 1.2 eV off. The work and the dipole are unchecked. About a fifth of the library was added after this comparison: most of its magnets, ordered alloys and semimetals, every crystal of over 24 atoms, and those with Pr, Nd or a noble gas.", "properties": {"valence offset": {"bar": "missed, with a mean error in a change of 0.92 eV, against a bar of 0.35 and 1.76 for predicting no change", "least_change_taken_as_resolved": "0.95 eV"}, "conduction offset": {"bar": "missed, with a mean error in a change of 0.70 eV, against a bar of 0.35 and 1.42 for predicting no change", "least_change_taken_as_resolved": "0.95 eV"}}}, "warnings": ["Under this face, AlInAs₂'s ordered cell has planes with unlike shares of In and Al, where a random alloy's are alike. So its bare levels and the values belong to this ordering and ending, and needn't be the alloy's.", "AlInAs₂ is a small ordered cell, which stands for a crystal whose mixed atoms are usually disordered. Its gap and band edges may differ from a random one's by a few tenths of an eV.", "Nothing tests how far the two crystals would react in time, or whether this interface could be grown. Other faces, endings or oxygen contents can give very different values."], "caution": "Some of these results are doubtful; see the notes after them.", "substrate": {"formula": "AlInAs2", "space_group": "P-4m2", "lattice_lengths_A": [4.14, 4.14, 5.898], "face": "(001)", "cells_in_the_ending": 2, "outer_planes_before_relaxing": "In, As₂ at 1.6 Å, Al₂ at 2.9 Å", "on_the_relaxed_bare_face": "each element's outermost atom lies at a depth of 0.0 Å for In, 0.3 Å for As and 1.7 Å for Al", "hse06_gap_eV": 1.4, "r2scan_rvv10_gap_without_spin_orbit_coupling_eV": 1.22, "spin_orbit_coupling_included": true, "bare_ionisation_energy_eV": 4.9, "bare_electron_affinity_eV": 3.5}, "film": {"formula": "BaSb2O6", "space_group": "P-31m", "lattice_lengths_A": [5.313, 5.313, 5.758], "face": "(11-20)", "cells_in_the_ending": 1, "outer_planes_before_relaxing": "O₂, O at 0.4 Å, BaSb₂ at 1.0 Å, O at 1.6 Å", "on_the_relaxed_bare_face": "each element's outermost atom lies at a depth of 0.0 Å for O, 1.1 Å for Sb and 1.1 Å for Ba", "note": "The lattice lengths are the unstrained crystal's, and the bare levels the strained film's.", "hse06_gap_eV": 4.87, "r2scan_rvv10_gap_without_spin_orbit_coupling_eV": 3.77, "spin_orbit_coupling_included": true, "bare_ionisation_energy_eV": 8.56, "bare_electron_affinity_eV": 3.7}, "fit": "2 cells of BaSb₂O₆(11-20) on 6 of AlInAs₂(001), with [0001] along [110], in 102.8 Å² and 222 atoms; the film is strained by +1.7% and −4.6% in the plane and +1.8% along its normal", "values": {"valence_offset_eV": -3.58, "conduction_offset_eV": -0.11, "work_of_separation_J_per_m2": 0.77, "shortest_distance_across_A": 2.13, "interface_dipole_eV": 0.08, "alignment": "between types I and II, as the two conduction edges are nearly level"}, "standard_errors": {}, "definitions": {"valence_offset_eV": "The film's valence edge less the substrate's.", "conduction_offset_eV": "The film's conduction edge less the substrate's.", "work_of_separation_J_per_m2": "The energy to part the interface into two relaxed slabs, with the film still strained.", "shortest_distance_across_A": "The shortest distance between an atom of the substrate and one of the film.", "interface_dipole_eV": "How far joining raises the film's levels against the substrate's, from where a common vacuum level puts them."}, "search": ["the learned potential PET-MAD, with D3's dispersion, relaxed 32 placings, and has a work of separation of 0.79 J/m² for this one", "AlInAs₂(001) is made neutral by a partly filled outer plane, and ends, before relaxing and in 2 cells of its face, in In, As₂ at 1.6 Å, Al₂ at 2.9 Å", "BaSb₂O₆ ends, before relaxing and in one cell of its face, in O₂, O at 0.4 Å, BaSb₂ at 1.0 Å, O at 1.6 Å", "AlInAs₂'s indices are on its ordered cell's axes, and its (001) is the (100) face of its parent zincblende"], "other_endings": [], "bonding": "shortest distance across 2.13 Å (O–In, the film's atom first); contacts within 1.17 times their covalent radii and 0.7 Å of both atoms' shortest: O–In 4.9 per nm² at 2.13–2.31 Å, Sb–As 1.9 per nm² at 2.91–2.95 Å, Ba–As 1.9 per nm² at 3.63–3.65 Å", "structure": {"cell_A": [[4.14, 4.14, 0.0], [-12.419, 12.419, 0.0], [0.0, 0.0, 56.0]], "symbols": "In As As Al Al As As In In As As Al Al As As In In As As Al Al As As In In As As Al Al As As In In As As Al Al As As In In As As Al Al As As In In As As Al Al As As In In As As Al Al As As In In As As Al Al As As In In As As Al Al As As In In As As Al Al As As In In As As Al Al As As In O O O Ba Sb Sb O O O O O O Ba Sb Sb O O O O O O Ba Sb Sb O O O O O O Ba Sb Sb O O O O O O Ba Sb Sb O O O O O O Ba Sb Sb O O O O O O Ba Sb Sb O O O O O O Ba Sb Sb O O O O O O Ba Sb Sb O O O O O O Ba Sb Sb O O O O O O Ba Sb Sb O O O O O O Ba Sb Sb O O O O O O Ba Sb Sb O O O O O O Ba Sb Sb O O O", "substrate_atoms": 96, "positions_from_the_learned_potential_A": [[-0.0, 0.01, 7.35], [0.0, 5.82, 7.55], [-0.0, 2.47, 7.55], [-10.35, 14.49, 8.98], [2.07, 6.21, 8.98], [2.09, 4.14, 10.36], [-2.09, 4.14, 10.36], [0.0, 0.0, 11.95], [-0.0, 4.14, 11.95], [0.0, 6.21, 13.55], [-0.0, 2.07, 13.55], [2.07, 2.07, 14.9], [-2.07, 2.07, 14.9], [2.07, 4.14, 16.25], [-2.07, 4.14, 16.25], [0.0, 0.0, 17.85], [-0.0, 4.14, 17.85], [0.0, 6.21, 19.45], [-0.0, 2.07, 19.45], [2.07, 2.07, 20.8], [-2.07, 2.07, 20.8], [2.07, 4.14, 22.15], [-2.07, 4.14, 22.15], [0.0, 0.0, 23.75], [-0.0, 4.14, 23.75], [-0.09, 6.2, 25.32], [0.02, 2.09, 25.29], [-10.34, 14.49, 26.67], [2.03, 6.22, 26.56], [2.45, 4.2, 27.91], [-2.5, 4.05, 28.02], [-0.02, 4.08, 28.46], [-4.14, 4.15, 7.35], [-4.14, 9.96, 7.55], [-4.14, 6.61, 7.55], [-2.07, 6.21, 8.98], [-2.07, 10.35, 8.98], [-2.05, 8.28, 10.36], [-6.23, 8.28, 10.36], [-4.14, 4.14, 11.95], [-4.14, 8.28, 11.95], [-4.14, 10.35, 13.55], [-4.14, 6.21, 13.55], [-2.07, 6.21, 14.9], [-6.21, 6.21, 14.9], [-2.07, 8.28, 16.25], [-6.21, 8.28, 16.25], [-4.14, 4.14, 17.85], [-4.14, 8.28, 17.85], [-4.14, 10.35, 19.45], [-4.14, 6.21, 19.45], [-2.07, 6.21, 20.8], [-6.21, 6.21, 20.8], [-2.07, 8.28, 22.15], [-6.21, 8.28, 22.15], [-4.14, 4.14, 23.75], [-4.14, 8.28, 23.75], [-4.11, 10.32, 25.38], [-4.12, 6.25, 25.36], [-2.11, 6.2, 26.81], [-6.14, 6.32, 26.76], [-1.67, 8.37, 28.2], [-6.58, 8.3, 28.13], [-4.16, 8.7, 28.86], [-8.28, 8.29, 7.35], [-8.28, 14.1, 7.55], [-8.28, 10.75, 7.55], [-6.21, 10.35, 8.98], [-6.21, 14.49, 8.98], [-6.19, 12.42, 10.36], [-10.37, 12.42, 10.36], [-8.28, 8.28, 11.95], [-8.28, 12.42, 11.95], [-8.28, 14.49, 13.55], [-8.28, 10.35, 13.55], [-6.21, 10.35, 14.9], [-10.35, 10.35, 14.9], [-6.21, 12.42, 16.25], [-10.35, 12.42, 16.25], [-8.28, 8.28, 17.85], [-8.28, 12.42, 17.85], [-8.28, 14.49, 19.45], [-8.28, 10.35, 19.45], [-6.21, 10.35, 20.8], [-10.35, 10.35, 20.8], [-6.21, 12.42, 22.15], [-10.35, 12.42, 22.15], [-8.28, 8.28, 23.75], [-8.28, 12.42, 23.75], [-8.25, 14.44, 25.33], [-8.27, 10.37, 25.36], [-6.2, 10.31, 26.74], [-10.34, 10.38, 26.73], [-5.91, 12.4, 28.15], [-10.84, 12.4, 28.04], [-8.42, 12.46, 28.72], [-1.9, 9.3, 48.65], [2.11, 5.3, 48.65], [0.51, 7.71, 47.92], [0.33, 1.32, 47.55], [0.7, 5.77, 47.55], [-1.43, 7.9, 47.55], [-1.28, 5.91, 47.58], [0.41, 4.03, 46.53], [-3.17, 7.6, 46.53], [1.42, 6.27, 45.78], [-0.93, 8.62, 45.78], [3.25, 4.24, 45.52], [-2.54, 4.66, 45.16], [-2.67, 8.6, 44.85], [1.41, 4.52, 44.85], [1.64, 2.63, 44.3], [-2.6, 6.94, 43.78], [-0.26, 4.59, 43.78], [-1.76, 9.31, 43.2], [2.11, 5.44, 43.2], [0.18, 7.38, 42.78], [0.42, 1.4, 42.14], [0.44, 5.52, 42.14], [-1.67, 7.63, 42.14], [-1.42, 5.77, 41.5], [0.53, 3.84, 41.09], [-3.35, 7.71, 41.08], [1.34, 6.2, 40.49], [-0.99, 8.55, 40.49], [3.28, 4.27, 40.08], [-2.69, 4.5, 39.43], [-2.67, 8.62, 39.43], [1.43, 4.53, 39.43], [1.69, 2.67, 38.79], [-2.58, 6.94, 38.38], [-0.24, 4.6, 38.38], [-1.76, 9.31, 37.78], [2.11, 5.44, 37.79], [0.18, 7.38, 37.37], [0.42, 1.4, 36.73], [0.44, 5.52, 36.73], [-1.67, 7.63, 36.73], [-1.42, 5.77, 36.09], [0.65, 3.86, 35.66], [-3.31, 7.76, 35.6], [1.41, 6.27, 35.11], [-0.95, 8.6, 35.08], [3.41, 4.38, 34.6], [-2.75, 4.56, 33.92], [-2.57, 8.65, 33.94], [1.52, 4.63, 34.05], [1.8, 2.8, 33.31], [-2.38, 6.98, 32.93], [-0.24, 4.76, 33.16], [-1.75, 9.31, 32.2], [2.12, 5.56, 32.34], [0.2, 7.45, 31.6], [-5.89, 7.74, 31.68], [0.32, 5.5, 31.45], [-1.81, 7.63, 31.07], [-1.42, 5.73, 30.58], [0.56, 3.85, 30.54], [-3.66, 7.48, 30.53], [-8.11, 15.51, 48.65], [-4.1, 11.51, 48.65], [-5.7, 13.92, 47.92], [-5.88, 7.53, 47.55], [-5.5, 11.98, 47.55], [-7.64, 14.11, 47.55], [-7.49, 12.12, 47.58], [-5.8, 10.24, 46.53], [-9.38, 13.81, 46.53], [-4.79, 12.48, 45.78], [-7.14, 14.83, 45.78], [-2.96, 10.45, 45.52], [-8.75, 10.87, 45.16], [-8.88, 14.81, 44.85], [-4.8, 10.73, 44.85], [-4.57, 8.84, 44.3], [-8.81, 13.15, 43.78], [-6.47, 10.8, 43.78], [-7.97, 15.52, 43.2], [-4.1, 11.65, 43.2], [-6.03, 13.58, 42.78], [-5.79, 7.61, 42.14], [-5.77, 11.73, 42.14], [-7.88, 13.84, 42.14], [-7.62, 11.98, 41.5], [-5.68, 10.05, 41.09], [-9.56, 13.92, 41.08], [-4.87, 12.41, 40.49], [-7.2, 14.76, 40.49], [-2.92, 10.48, 40.08], [-8.9, 10.71, 39.43], [-8.87, 14.83, 39.43], [-4.78, 10.74, 39.43], [-4.52, 8.88, 38.79], [-8.79, 13.15, 38.38], [-6.45, 10.81, 38.38], [-7.97, 15.52, 37.78], [-4.1, 11.65, 37.79], [-6.03, 13.58, 37.37], [-5.79, 7.61, 36.73], [-5.77, 11.73, 36.73], [-7.88, 13.84, 36.73], [-7.62, 11.98, 36.09], [-5.68, 10.09, 35.59], [-9.55, 14.02, 35.67], [-4.85, 12.44, 35.09], [-7.14, 14.75, 35.08], [-2.82, 10.58, 34.48], [-8.79, 10.63, 33.93], [-8.81, 14.92, 34.07], [-4.74, 10.81, 33.96], [-4.44, 8.94, 33.38], [-8.81, 13.18, 33.05], [-6.36, 10.79, 32.78], [-7.77, 15.5, 32.44], [-4.18, 11.98, 32.41], [-5.93, 13.65, 31.53], [0.64, 1.39, 31.33], [-5.66, 11.66, 31.05], [-7.84, 13.77, 31.47], [-7.71, 11.85, 30.81], [-4.83, 10.06, 30.42], [-9.04, 14.16, 30.09]], "relaxed_positions_A": [[-0.0, 0.01, 7.35], [0.0, 5.82, 7.55], [-0.0, 2.47, 7.55], [-10.35, 14.49, 8.98], [2.07, 6.21, 8.98], [2.09, 4.14, 10.36], [-2.09, 4.14, 10.36], [0.0, 0.0, 11.95], [0.0, 4.14, 11.95], [0.0, 6.21, 13.55], [0.0, 2.07, 13.55], [2.07, 2.07, 14.9], [-2.07, 2.07, 14.9], [2.07, 4.14, 16.25], [-2.07, 4.14, 16.25], [0.0, 0.0, 17.85], [0.0, 4.14, 17.85], [0.0, 6.21, 19.45], [0.0, 2.07, 19.45], [2.07, 2.07, 20.8], [-2.07, 2.07, 20.8], [2.07, 4.14, 22.15], [-2.07, 4.14, 22.15], [0.0, 0.0, 23.75], [0.0, 4.14, 23.75], [-0.1, 6.21, 25.32], [0.02, 2.09, 25.29], [-10.34, 14.5, 26.68], [2.03, 6.22, 26.55], [2.46, 4.22, 27.93], [-2.48, 4.01, 28.08], [-0.0, 4.09, 28.43], [-4.14, 4.15, 7.35], [-4.14, 9.96, 7.55], [-4.14, 6.61, 7.55], [-2.07, 6.21, 8.98], [-2.07, 10.35, 8.98], [-2.05, 8.28, 10.36], [-6.23, 8.28, 10.36], [-4.14, 4.14, 11.95], [-4.14, 8.28, 11.95], [-4.14, 10.35, 13.55], [-4.14, 6.21, 13.55], [-2.07, 6.21, 14.9], [-6.21, 6.21, 14.9], [-2.07, 8.28, 16.25], [-6.21, 8.28, 16.25], [-4.14, 4.14, 17.85], [-4.14, 8.28, 17.85], [-4.14, 10.35, 19.45], [-4.14, 6.21, 19.45], [-2.07, 6.21, 20.8], [-6.21, 6.21, 20.8], [-2.07, 8.28, 22.15], [-6.21, 8.28, 22.15], [-4.14, 4.14, 23.75], [-4.14, 8.28, 23.75], [-4.11, 10.32, 25.39], [-4.12, 6.24, 25.37], [-2.11, 6.14, 26.81], [-6.15, 6.34, 26.76], [-1.7, 8.35, 28.22], [-6.6, 8.29, 28.16], [-4.18, 8.68, 28.87], [-8.28, 8.29, 7.35], [-8.28, 14.1, 7.55], [-8.28, 10.75, 7.55], [-6.21, 10.35, 8.98], [-6.21, 14.49, 8.98], [-6.19, 12.42, 10.36], [-10.37, 12.42, 10.36], [-8.28, 8.28, 11.95], [-8.28, 12.42, 11.95], [-8.28, 14.49, 13.55], [-8.28, 10.35, 13.55], [-6.21, 10.35, 14.9], [-10.35, 10.35, 14.9], [-6.21, 12.42, 16.25], [-10.35, 12.42, 16.25], [-8.28, 8.28, 17.85], [-8.28, 12.42, 17.85], [-8.28, 14.49, 19.45], [-8.28, 10.35, 19.45], [-6.21, 10.35, 20.8], [-10.35, 10.35, 20.8], [-6.21, 12.42, 22.15], [-10.35, 12.42, 22.15], [-8.28, 8.28, 23.75], [-8.28, 12.42, 23.75], [-8.25, 14.44, 25.34], [-8.27, 10.37, 25.37], [-6.2, 10.27, 26.75], [-10.35, 10.42, 26.72], [-5.93, 12.4, 28.18], [-10.86, 12.41, 28.07], [-8.45, 12.44, 28.72], [-1.88, 9.34, 48.6], [2.12, 5.33, 48.6], [0.53, 7.74, 47.87], [0.35, 1.35, 47.5], [0.72, 5.8, 47.51], [-1.41, 7.94, 47.5], [-1.27, 5.95, 47.53], [0.42, 4.06, 46.48], [-3.15, 7.64, 46.48], [1.44, 6.3, 45.74], [-0.91, 8.65, 45.73], [3.27, 4.27, 45.48], [-2.52, 4.69, 45.11], [-2.66, 8.64, 44.8], [1.42, 4.56, 44.8], [1.66, 2.66, 44.25], [-2.59, 6.97, 43.74], [-0.24, 4.63, 43.74], [-1.75, 9.34, 43.15], [2.13, 5.48, 43.15], [0.2, 7.41, 42.73], [0.44, 1.43, 42.09], [0.46, 5.55, 42.09], [-1.66, 7.66, 42.09], [-1.4, 5.81, 41.45], [0.55, 3.87, 41.04], [-3.33, 7.74, 41.03], [1.36, 6.24, 40.44], [-0.98, 8.58, 40.45], [3.3, 4.3, 40.03], [-2.67, 4.53, 39.39], [-2.65, 8.66, 39.39], [1.45, 4.56, 39.39], [1.71, 2.7, 38.74], [-2.56, 6.98, 38.33], [-0.23, 4.64, 38.33], [-1.75, 9.34, 37.74], [2.13, 5.48, 37.74], [0.2, 7.41, 37.32], [0.44, 1.43, 36.68], [0.46, 5.55, 36.68], [-1.66, 7.66, 36.68], [-1.4, 5.81, 36.04], [0.68, 3.89, 35.65], [-3.3, 7.82, 35.59], [1.42, 6.3, 35.08], [-0.94, 8.64, 35.05], [3.41, 4.41, 34.57], [-2.78, 4.56, 33.77], [-2.56, 8.68, 33.91], [1.53, 4.65, 34.02], [1.8, 2.81, 33.3], [-2.39, 7.0, 32.93], [-0.23, 4.78, 33.15], [-1.72, 9.31, 32.19], [2.11, 5.59, 32.33], [0.19, 7.45, 31.56], [-5.89, 7.74, 31.69], [0.31, 5.51, 31.43], [-1.83, 7.63, 31.04], [-1.46, 5.71, 30.65], [0.57, 3.86, 30.53], [-3.68, 7.47, 30.55], [-8.09, 15.55, 48.6], [-4.09, 11.54, 48.6], [-5.68, 13.95, 47.87], [-5.86, 7.56, 47.5], [-5.49, 12.01, 47.51], [-7.62, 14.14, 47.5], [-7.48, 12.16, 47.53], [-5.79, 10.27, 46.48], [-9.36, 13.85, 46.48], [-4.77, 12.51, 45.74], [-7.12, 14.86, 45.73], [-2.94, 10.48, 45.48], [-8.73, 10.9, 45.11], [-8.87, 14.84, 44.8], [-4.79, 10.77, 44.8], [-4.55, 8.87, 44.25], [-8.8, 13.18, 43.74], [-6.45, 10.84, 43.74], [-7.96, 15.55, 43.15], [-4.08, 11.69, 43.15], [-6.01, 13.62, 42.73], [-5.77, 7.64, 42.09], [-5.75, 11.76, 42.09], [-7.87, 13.87, 42.09], [-7.61, 12.02, 41.45], [-5.66, 10.08, 41.04], [-9.54, 13.95, 41.03], [-4.85, 12.45, 40.44], [-7.19, 14.79, 40.45], [-2.91, 10.51, 40.03], [-8.88, 10.74, 39.39], [-8.86, 14.86, 39.39], [-4.76, 10.77, 39.39], [-4.5, 8.91, 38.74], [-8.77, 13.19, 38.33], [-6.44, 10.85, 38.33], [-7.96, 15.55, 37.74], [-4.08, 11.69, 37.74], [-6.01, 13.62, 37.32], [-5.77, 7.64, 36.68], [-5.75, 11.76, 36.68], [-7.87, 13.87, 36.68], [-7.61, 12.02, 36.04], [-5.64, 10.12, 35.57], [-9.54, 14.06, 35.65], [-4.83, 12.47, 35.06], [-7.14, 14.79, 35.05], [-2.81, 10.61, 34.43], [-8.8, 10.63, 33.8], [-8.81, 14.95, 34.04], [-4.73, 10.84, 33.92], [-4.43, 8.96, 33.38], [-8.79, 13.21, 33.05], [-6.36, 10.83, 32.79], [-7.78, 15.51, 32.42], [-4.19, 12.01, 32.38], [-5.95, 13.67, 31.51], [0.6, 1.41, 31.29], [-5.68, 11.67, 31.02], [-7.85, 13.79, 31.45], [-7.74, 11.86, 30.84], [-4.88, 10.04, 30.44], [-9.02, 14.18, 30.06]], "largest_force_eV_per_A": 0.048}, "notes_on_the_results": {"warnings": ["AlInAs₂'s bare levels, and so the dipole, are those of its partly filled plane, and may be far from a real surface's. So may the line-up, where the crystals hardly bond.", "The joined cell has rearranged, moving an atom of In in AlInAs₂ by 1.2 Å, and another search could end elsewhere.", "Alone, the slab of AlInAs₂ has rearranged, moving an atom of In by 1.2 Å, much as in the joined cell. Its bare levels are that slab's, and the work is measured against it."]}, "run_times": ["structure search with the learned potential PET-MAD and D3 (222 atoms): 751 s on 16 vCPUs (AMD EPYC).", "r²SCAN+rVV10 potentials and edges of a bulk crystal in our DFT code, 2 runs (4 to 9 atoms): 4 to 5 s each on 16 vCPUs (AMD EPYC).", "HSE06 band edges of a bulk crystal in our DFT code, 2 runs (4 to 9 atoms): 7 to 8 s each on 16 vCPUs (AMD EPYC).", "r²SCAN+rVV10 relaxation of a slab in our DFT code, 3 runs (96 to 222 atoms): 206 to 3,919 s each on 16 vCPUs (AMD EPYC, Intel Xeon).", "r²SCAN+rVV10 single point of a slab in our DFT code, 3 runs (96 to 222 atoms): 96 to 480 s each on 16 vCPUs (AMD EPYC)."]}